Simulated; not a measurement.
{"reaction": "MoO2Cl2 + Al(N(CH3)2)3 → MoO2(N(CH3)2)Cl + Al(N(CH3)2)2Cl", "what": "Exchange of ligands in the gas: Cl on Mo changes places with N(CH3)2 on the Al of Al(N(CH3)2)3.", "about": "One reaction of two uncharged molecules in the gas. The first is a precursor for atomic layer or chemical vapour deposition, a fragment of one or the product of its earlier exchanges, and the other a co-reactant, etchant, by-product or radical that it may meet. Such reactions run where doses overlap, and are only analogues of those on a surface. The reaction was listed by rule, so the same pair may react faster in another way, and its molecules may never have been made. Each is taken as a monomer, though some, such as BH3 and many of Al's, dimerise. Formulas show which atoms are joined, and no multiple bonds.", "method": {"program": "PySCF 2.15.1, in Gaussian basis sets with density fitting. Elements beyond Kr have scalar-relativistic core potentials, and lighter ones no relativity.", "search": "The learned potential OrbMol-v2 searched each molecule's shapes, conformers and spins. It sought the path from random guesses with the bonds half made, and by drawing the free molecules together, and followed each saddle down on both sides. Isomers of one complex are taken to interconvert freely.", "structures": "The lowest few forms of each molecule and the lowest path's saddles were relaxed in ωB97X-D3(BJ), in def2-TZVP with def2-SVP on C and H. So were that path's intermediates, and the reactants' complex and the deepest one where the potential binds them by over 34 kJ/mol, in one whole spin. That functional also gave the harmonic vibrations (by finite differences), the dipoles, the Mayer bond orders and the Hirshfeld charges, whose free atoms are spherical, spin-restricted Hartree–Fock ones.", "energies": "Single points on those structures in def2-TZVPD, with no counterpoise correction. ωB97M-V is the main method, and each molecule has the spin that is lowest in it. Open shells are unrestricted, and so is a singlet saddle, pair's complex or molecule with a partly filled d shell, where ωB97X-D3(BJ) finds that lower. Those states were tested for stability only in that functional, from which the others start. The d⁰ molecules of Cr, Ru and Os were tested too, unless a doubt says otherwise, but are taken as open shells only where all four functionals prefer that by 8 kJ/mol or more, since exact exchange favours it. Other singlet molecules are restricted and untested. r²SCAN has no exact exchange, and usually puts barriers too low. Spin–orbit coupling is left out, but for the levels of free O, OH and halogen atoms, which are from separate first-order PBE0 runs in our DFT code.", "thermal_terms": "Ideal gases at 1 bar, of rigid rotors with unscaled harmonic vibrations, each in one conformer. The entropy of modes under about 100 cm⁻¹ is damped by Grimme's formula. All the methods share these terms.", "rates": "Transition-state theory from the free reactants over each saddle, with Eckart's tunnelling. That is in series with their meeting, as hard spheres 5 Å across, and with the products' parting, by detailed balance with such a meeting (or for a single product, with its falling apart at kT/h). They're forward rates, in the limit of high pressure, with any complex in a steady state. An error of 10 kJ/mol changes one eightfold at 300 °C. The shared entropies' error can be tenfold too, and isn't in the spread."}, "known_errors": ["Against measurements on small molecules, ωB97M-V missed three of our five marks. Its reaction enthalpies are off by 7 kJ/mol on average (8%) in 27 cases with no transition metal, which passed, and by 20 (24%) in 14 with one, which missed. Its 16 rates of abstraction are off threefold on average, which passed. Its 12 other rates are off twentyfold, and their changes between like cases by 106%, which missed. The worst are its only two of transition metals: Ti(NMe2)4 with NH3 is ten million times too slow, for no known reason, and Fe(CO)4 with H2, which changes spin, 20,000 times too fast. Its 20 activation energies are off by 7 kJ/mol (42%), which missed. In that order CCSD(T), which lacks that Ti case, is off by 6%, 16%, elevenfold, eightfold and 21%. Four more cases have no calculated rate. Nearly all the rates are of silanes and germanes, and none is of Mo, W, Ru, Rh or Ir, nor of an exchange between centres, a silylation, an addition to an oxo or a transfer of O.", "In 47 random cases with a rate, most of them small, a separate search from other random starts gave one over ten times higher in 1 (2%), by 300,000 times, and over ten times lower in 2.", "DFT refines only the potential's lowest saddle for a stage, unless that fails. "], "molecules": {"MoO2Cl2": {"spin": "singlet", "reacting_bonds": ["Mo–Cl 2.24 Å, order 1.00"], "charges_e": ["Mo +0.89"], "dipole_D": 1.02, "symmetry_number": 2}, "Al(N(CH3)2)3": {"spin": "singlet", "reacting_bonds": ["Al–N 1.78 Å, order 1.11"], "charges_e": ["Al +0.58"], "dipole_D": 0.0, "symmetry_number": 6}, "MoO2(N(CH3)2)Cl": {"spin": "singlet", "reacting_bonds": ["Mo–N 1.89 Å, order 1.05"], "charges_e": ["Mo +0.88"], "dipole_D": 4.98, "symmetry_number": 1}, "Al(N(CH3)2)2Cl": {"spin": "singlet", "reacting_bonds": ["Al–Cl 2.10 Å, order 1.13"], "charges_e": ["Al +0.57"], "dipole_D": 2.26, "symmetry_number": 2}}, "reaction_enthalpy_at_298_K_kJ_mol": {"ωB97M-V": -72.1, "PW6B95-D3(BJ)": -71.6, "PBE0-D3(BJ)": -75.4, "r²SCAN-D4": -72.9, "range": "3.8 kJ/mol, 5% of their mean size", "signs": "agree"}, "of_which_zero_point_kJ_mol": 1.3, "reaction_entropy_at_298_K_J_mol_K": 20.9, "ωB97M-V_reaction_free_energy_at_1_bar_kJ_mol": {"100 °C": -79.8, "200 °C": -81.7, "300 °C": -83.5, "400 °C": -85.4}, "paths": [{"whole_spin": "singlet", "tries": 128, "path": "The lowest found. A lower one may exist.", "stages": [{"imaginary_mode_cm-1": "60i", "enthalpy_over_the_free_reactants_at_298_K_kJ_mol": {"ωB97M-V": -60.6, "PW6B95-D3(BJ)": -60.0, "PBE0-D3(BJ)": -58.0, "r²SCAN-D4": -54.4, "range": "6.2 kJ/mol, 11% of their mean size", "signs": "agree"}, "of_which_zero_point_kJ_mol": 10.4, "entropy_at_298_K_J_mol_K": -210.4, "parting": ["Mo–Cl 2.33 Å, order 0.93", "Al–N 1.89 Å, order 0.72"], "forming": ["Mo–N 2.27 Å, order 0.50", "Al–Cl 3.29 Å, order 0.05"], "charge_on_the_first_reactants_atoms_e": -0.18, "structure_Å": "Mo 0.00 0.00 0.00; Cl -1.47 0.74 1.65; Cl -1.82 -0.29 -1.37; O 0.98 0.92 -0.99; O 0.59 -1.56 0.17; Al 1.12 -0.80 2.96; C -0.53 -1.59 5.04; H -0.29 -1.61 6.12; H -1.63 -1.55 4.95; H -0.20 -2.55 4.61; N 0.11 -0.47 4.37; C -0.37 0.79 4.88; H -1.46 0.93 4.70; H 0.15 1.64 4.42; H -0.21 0.86 5.97; C 2.56 -2.71 4.36; H 3.66 -2.77 4.43; H 2.21 -2.03 5.15; H 2.16 -3.72 4.59; N 2.14 -2.25 3.04; C 2.65 -3.13 2.00; H 2.27 -2.85 1.02; H 2.35 -4.18 2.19; H 3.76 -3.11 1.97; C 1.45 1.92 2.03; H 1.67 2.55 1.16; H 0.47 2.18 2.42; H 2.21 2.13 2.80; N 1.50 0.50 1.63; C 2.85 0.23 1.09; H 3.06 0.92 0.26; H 3.62 0.36 1.87; H 2.92 -0.80 0.71"}, {"no_barrier": "On the potential the free products can fall together into an intermediate with both the old and the new bonds with no barrier. ωB97X-D3(BJ) single points at 24 places on that approach, from +4 to -100 kJ/mol over those molecules in their lowest spins, show none over 4 kJ/mol, though one between two of them wouldn't show, and that functional and basis tend to bind more than ωB97M-V does."}], "lowest_complexes_found": [{"what": "the products' complex", "enthalpy_over_the_free_reactants_at_298_K_kJ_mol": {"ωB97M-V": -219.2, "PW6B95-D3(BJ)": -222.5, "PBE0-D3(BJ)": -225.6, "r²SCAN-D4": -225.1, "range": "6.4 kJ/mol, 3% of their mean size", "signs": "agree"}, "entropy_at_298_K_J_mol_K": -196.1, "parting": ["Mo–Cl 4.07 Å, order 0.00", "Al–N 3.86 Å, order 0.00"], "forming": ["Mo–N 1.87 Å, order 1.26", "Al–Cl 2.14 Å, order 1.08"], "other_bonds_between_the_two": ["Mo–N 2.23 Å, order 0.52", "O–Al 1.80 Å, order 0.81"], "charge_on_the_first_reactants_atoms_e": -0.31}, {"what": "an intermediate with both the old and the new bonds", "enthalpy_over_the_free_reactants_at_298_K_kJ_mol": {"ωB97M-V": -137.4, "PW6B95-D3(BJ)": -135.1, "PBE0-D3(BJ)": -136.7, "r²SCAN-D4": -131.3, "range": "6.1 kJ/mol, 5% of their mean size", "signs": "agree"}, "entropy_at_298_K_J_mol_K": -188.0, "parting": ["Mo–Cl 2.64 Å, order 0.52", "Al–N 1.97 Å, order 0.54"], "forming": ["Mo–N 2.09 Å, order 0.68", "Al–Cl 2.23 Å, order 0.72"], "charge_on_the_first_reactants_atoms_e": -0.07}, {"what": "the reactants' complex", "enthalpy_over_the_free_reactants_at_298_K_kJ_mol": {"ωB97M-V": -128.8, "PW6B95-D3(BJ)": -134.2, "PBE0-D3(BJ)": -134.5, "r²SCAN-D4": -137.7, "range": "8.9 kJ/mol, 7% of their mean size", "signs": "agree"}, "entropy_at_298_K_J_mol_K": -196.1, "parting": ["Mo–Cl 2.32 Å, order 1.01", "Al–N 1.98 Å, order 0.54"], "forming": ["Mo–N 2.16 Å, order 0.65", "Al–Cl 4.60 Å, order 0.00"], "other_bonds_between_the_two": ["O–Al 1.86 Å, order 0.64"], "charge_on_the_first_reactants_atoms_e": -0.07}]}], "rates": {"°C": [100, 200, 300, 400], "log10_rate_constant_cm3_per_molecule_and_s": {"ωB97M-V": [-9.7, -10.6, -11.6, -12.3], "PW6B95-D3(BJ)": [-9.7, -10.7, -11.6, -12.3], "PBE0-D3(BJ)": [-9.8, -10.9, -11.8, -12.5], "r²SCAN-D4": [-10.0, -11.3, -12.1, -12.7], "range": [0.3, 0.7, 0.5, 0.4]}, "ωB97M-V_log10_chance_per_collision": [-0.1, -1.0, -2.0, -2.8], "ωB97M-V_limited_at_300_°C_by": "a saddle", "ωB97M-V_tunnelling_factor_at_the_highest_saddle": [1.0, 1.0, 1.0, 1.0]}, "doubts": ["Some of these results are doubtful; see the notes after them."], "notes_on_the_results": {"doubts": ["Its highest saddle lies below the free reactants in electronic energy, where transition-state theory overstates the rate. No barrier was sought on the way into the complex before it.", "At 100 °C and 1 bar a complex's free energy in ωB97M-V is 66 kJ/mol under both the free reactants' and the products'. So once collisions have cooled it the pair can be held there, and the products may come far more slowly than this rate, which counts only free reactants."]}, "run_times": ["search over shapes, conformers and spins, with the learned potential OrbMol-v2, 3 runs (5 to 20 atoms): 24 to 57 s each on 4 vCPUs (AMD EPYC).", "ωB97X-D3(BJ) relaxations and vibrations, and single points in four functionals, in PySCF, 3 runs (5 to 20 atoms): 182 to 1,005 s each on 8 vCPUs (AMD EPYC, Intel Xeon).", "search over shapes, conformers and spins, with the learned potential OrbMol-v2 (28 atoms): 123 s on 16 vCPUs (AMD EPYC).", "ωB97X-D3(BJ) relaxations and vibrations, and single points in four functionals, in PySCF (28 atoms): 1,302 s on 16 vCPUs (AMD EPYC).", "search for a reaction's path, with the learned potential OrbMol-v2 (33 atoms): 2,031 s on 16 vCPUs (AMD EPYC).", "ωB97X-D3(BJ) saddle search and vibrations, and single points in four functionals, in PySCF (33 atoms): 9,150 s on 32 vCPUs (AMD EPYC).", "ωB97X-D3(BJ) single points along a path, in PySCF (33 atoms): 1,271 s on 32 vCPUs (AMD EPYC).", "ωB97X-D3(BJ) relaxation of a complex, its vibrations, and single points in four functionals, in PySCF, 3 runs (33 atoms): 5,255 to 6,535 s each on 32 vCPUs (AMD EPYC)."]}